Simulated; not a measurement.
{"formula": "La6IrBr10", "space_group": "P-1", "property": "magnetic ground state among collinear orders", "method": {"name": "r²SCAN+rVV10", "program": "dft", "known_error": "On insulators without a U in our tests, it told rightly whether a magnet has a net moment or is an antiferromagnet in 124 of 135, missed measured ordered moments by 0.4 μB on average, and gave an order to 9 of 22 that really have none. Its competing phases and elements may have used any of our builds. Put on one zero, their energies agreed within 0.13 meV per atom in nine of ten, but about one magnetic run in fifty ended in another state."}, "notes": ["The moments are spins alone, and a site's is that within a sphere whose radius is about 0.4 of its atom's shortest bond.", "A label such as La1 counts that element's sites, in the structure's order.", "The values leave out spin–orbit coupling."], "caution": "Some of these results are doubtful; see the notes after them.", "values": {"magnetic_order": "antiferromagnetic", "kind_of_order_is_decided_in_this_method": true, "net_moment_μB_per_formula_unit": 0.0, "site_moments_μB": {"La1": [0.05, -0.05], "La2": [0.05, -0.05], "La3": [0.05, -0.05], "Ir": [0.05, -0.05], "Br1": [0.01, -0.01]}, "list_of_orders": [{"order": "the ground state's order (spins opposed in all of the Ir–La1 pairs at 2.76 Å, all of the La2–La2 pairs at 4.58 Å, all of the La1–La3 pairs at 4.73 Å, none of the La1–La1 pairs at 4.75 Å, all of the La2–La3 pairs at 6.12 Å, none of the La1–La2 pairs at 6.17 Å and all at 6.24 Å)", "energy_meV_per_magnetic_atom": -0.4}, {"order": "spins opposed in all of the Ir–La1 pairs at 2.76 Å, all of the La2–La2 pairs at 4.58 Å, all of the La1–La3 pairs at 4.73 Å, all of the La1–La1 pairs at 4.75 Å, all of the La2–La3 pairs at 6.12 Å, all of the La1–La2 pairs at 6.17 Å and all at 6.24 Å", "energy_meV_per_magnetic_atom": -0.4}, {"order": "spins opposed in all of the Ir–La1 pairs at 2.76 Å, all of the La2–La2 pairs at 4.58 Å, none of the La1–La3 pairs at 4.73 Å, all of the La1–La1 pairs at 4.75 Å, all of the La2–La3 pairs at 6.12 Å, all of the La1–La2 pairs at 6.17 Å and none at 6.24 Å", "energy_meV_per_magnetic_atom": -0.2}, {"order": "parallel spins", "energy_meV_per_magnetic_atom": 0}]}, "structure": {"cell": {"a": 7.735, "b": 9.499, "c": 9.586, "alpha": 111.11, "beta": 97.33, "gamma": 108.22}, "sites": [["La", "2i", 0.0157, 0.6942, 0.8954], ["La", "2i", 0.1355, 0.0495, 0.7481], ["La", "2i", 0.3852, 0.1583, 0.2017], ["Ir", "1a", 0, 0, 0], ["Br", "2i", 0.0983, 0.3743, 0.8322], ["Br", "2i", 0.1819, 0.7241, 0.6282], ["Br", "2i", 0.2634, 0.0692, 0.4551], ["Br", "2i", 0.3898, 0.4897, 0.2868], ["Br", "2i", 0.442, 0.8241, 0.0765]], "relaxed_in": "r²SCAN+rVV10", "starting_structure": "a guess, made by putting other elements into another crystal's structure, and relaxing or resizing it with learned potentials"}, "ground_state": {"method": "r²SCAN+rVV10", "program": "dft", "energy_above_hull_meV_per_atom": 36}, "notes_on_the_results": {"notes": ["By their coarse meshes of k-points, the list's energies can be several meV off.", "Spins are opposed in all of the Ir–La1 pairs at 2.76 Å and in all of the Ir–La2 pairs at 2.88 Å. The pairs that Br bridges at over 140° are La–Br–La at 6.12 Å (168°) and 6.25 Å (179°), all opposed; and La–Br–La at 6.17 Å (174°), all parallel. Each spin is spread over several atoms or lies between them. The spin density's absolute value adds up to 1.27 μB per formula unit, and the moments within atomic spheres, without their signs, to 0.39. The state that counts as parallel spins has a net moment of 1.00 μB per formula unit.", "This is the lowest state found from 24 collinear starts. The list's distances and energies, per La or Ir atom, are from rougher runs with fewer k-points, on the structure relaxed from parallel spins. With the two compared states relaxed and with the full k-points, this state lies 0.3 meV per La or Ir atom below parallel spins. Most of the moment lies outside the spheres of the atoms that count as magnetic, so these energies aren't couplings between those atoms' spins. The list leaves out the starts that lost their opposed spins, or that were compared only on other k-points, and some higher states. On the structure relaxed from parallel spins, this order lies 0.2 meV per La or Ir atom below them with the full k-points, and 0.2 below them with a finer mesh.", "The ground state's band edges weren't searched for again with spin–orbit coupling, so its gap with that may be too wide.", "In r²SCAN+rVV10, a gap as narrow as this crystal's is often half the real one, or less.", "Another opposed order of its spins, which wasn't relaxed, may lie as low, and would have somewhat different moments and bands."]}}